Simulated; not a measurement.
{"material": "Fm-3m CeO₂(111) on R-3m Bi₂GeTe₄(0001)", "family": "junctions of semiconductors and insulators", "design": {"substrate": "Bi2GeTe4", "film": "CeO2", "fit": 1}, "method": "One abrupt interface between two stoichiometric slabs in vacuum, at 0 K, with the film strained to the substrate. Indices are on the axes of each space group's standard setting. Each crystal was relaxed beforehand in r²SCAN+rVV10 in VASP. The learned potential PET-MAD ranked its faces and endings, and with D3 chose the arrangement, and but for magnetic metals and some other magnets set the film's thinning and inner displacements and each slab's far face, which DFT holds as they are. r²SCAN+rVV10 in our DFT code (PAW, 480 eV, dipole correction) relaxed up to 6 Å on each side of the interface, and the same atoms of each slab alone, for up to three pairs of endings. The values are those of the pair with the highest work of separation less the cost of its two cuts, which is the potential's less what the bare slabs gain in DFT. Band edges are those of the unstrained bulk crystals in HSE06, plus any spin–orbit shift, lined up by the atoms' potentials in each slab's middle, and followed to the interface along any field there. The spin–orbit shifts of Bi₂GeTe₄ are HSE06's own, on that build. They're how far the whole zone's edges move, against the mean potential, when the coupling is turned on. The spin–orbit shifts of CeO₂ are from r²SCAN in VASP.", "check_against_measurements": {"summary": "The valence offsets were compared with published measurements on 103 pairs, whatever face was measured, and the conduction offsets on 40, many of them derived from measured gaps. They were 0.91 and 0.93 eV off (root mean square). Half of the valence offsets were within 0.38 eV, but 19 missed by over 1 eV, and the worst by 3.9 eV. Sorted afterwards, those with a face that is said to be made neutral by a partly filled plane, or with a warning of a field, did no better than predicting no change, and those with a gap of over 6 eV were about 1.2 eV off. The work and the dipole are unchecked. About a fifth of the library was added after this comparison: most of its magnets, ordered alloys and semimetals, every crystal of over 24 atoms, and those with Pr, Nd or a noble gas.", "properties": {"valence offset": {"bar": "missed, with a mean error in a change of 0.92 eV, against a bar of 0.35 and 1.76 for predicting no change", "least_change_taken_as_resolved": "0.95 eV"}, "conduction offset": {"bar": "missed, with a mean error in a change of 0.70 eV, against a bar of 0.35 and 1.42 for predicting no change", "least_change_taken_as_resolved": "0.95 eV"}}}, "known_limit": "Our DFT code often warns that a k-mesh, which is shifted off Γ, lacks the crystal's symmetry. For 107 bulk crystals with that warning, the HSE06 gaps were within 0.1 eV of VASP's. Its effect on the slabs is untested.", "warnings": ["Nothing tests how far the two crystals would react in time, or whether this interface could be grown. Other faces, endings or oxygen contents can give very different values."], "caution": "Some of these results are doubtful; see the notes after them.", "substrate": {"formula": "Bi2GeTe4", "space_group": "R-3m", "lattice_lengths_A": [4.333, 4.333, 42.277], "face": "(0001)", "cells_in_the_ending": 1, "outer_planes_before_relaxing": "Te, Bi at 1.7 Å", "on_the_relaxed_bare_face": "each element's outermost atom lies at a depth of 0.0 Å for Te, 1.7 Å for Bi and 5.5 Å for Ge", "hse06_gap_eV": 0.11, "r2scan_rvv10_gap_without_spin_orbit_coupling_eV": 0.88, "spin_orbit_coupling_included": true, "bare_ionisation_energy_eV": 5.12, "bare_electron_affinity_eV": 5.01}, "film": {"formula": "CeO2", "space_group": "Fm-3m", "lattice_lengths_A": [5.422, 5.422, 5.422], "face": "(111)", "cells_in_the_ending": 1, "outer_planes_before_relaxing": "O, Ce at 0.8 Å, O at 1.6 Å", "on_the_relaxed_bare_face": "each element's outermost atom lies at a depth of 0.0 Å for O and 0.8 Å for Ce", "note": "The lattice lengths are the unstrained crystal's, and the bare levels the strained film's.", "hse06_gap_eV": 3.48, "r2scan_rvv10_gap_without_spin_orbit_coupling_eV": 2.23, "spin_orbit_coupling_included": true, "bare_ionisation_energy_eV": 7.43, "bare_electron_affinity_eV": 3.95}, "fit": "4 cells of CeO₂(111) on 3 of Bi₂GeTe₄(0001), with [1-10] along [10-10], in 48.8 Å² and 114 atoms; the film is strained by −2.1% and −2.1% in the plane and +2.7% along its normal", "values": {"valence_offset_eV": -2.22, "conduction_offset_eV": 1.15, "work_of_separation_J_per_m2": 0.3, "shortest_distance_across_A": 3.09, "interface_dipole_eV": 0.09, "alignment": "straddling (type I), with the lower conduction edge in Bi₂GeTe₄ and the higher valence edge in Bi₂GeTe₄"}, "standard_errors": {}, "definitions": {"valence_offset_eV": "The film's valence edge less the substrate's.", "conduction_offset_eV": "The film's conduction edge less the substrate's.", "work_of_separation_J_per_m2": "The energy to part the interface into two relaxed slabs, with the film still strained.", "shortest_distance_across_A": "The shortest distance between an atom of the substrate and one of the film.", "interface_dipole_eV": "How far joining raises the film's levels against the substrate's, from where a common vacuum level puts them."}, "search": ["the learned potential PET-MAD, with D3's dispersion, relaxed 32 placings, and has a work of separation of 0.37 J/m² for this one", "Bi₂GeTe₄ ends, before relaxing and in one cell of its face, in Te, Bi at 1.7 Å", "CeO₂ ends, before relaxing and in one cell of its face, in O, Ce at 0.8 Å, O at 1.6 Å"], "other_endings": [], "bonding": "shortest distance across 3.09 Å (O–Te, the film's atom first); contacts within 1.17 times their covalent radii and 0.7 Å of both atoms' shortest: Ce–Te 2.1 per nm² at 3.78 Å", "structure": {"cell_A": [[0.0, 7.504, 0.0], [-6.499, -3.752, 0.0], [0.0, 0.0, 60.48]], "symbols": "Te Bi Te Ge Te Bi Te Te Bi Te Ge Te Bi Te Te Bi Te Ge Te Bi Te Te Bi Te Ge Te Bi Te Te Bi Te Ge Te Bi Te Te Bi Te Ge Te Bi Te O Ce O O Ce O O Ce O O Ce O O Ce O O Ce O O Ce O O Ce O O Ce O O Ce O O Ce O O Ce O O Ce O O Ce O O Ce O O Ce O O Ce O O Ce O O Ce O O Ce O O Ce O O Ce O O Ce O O Ce O", "substrate_atoms": 42, "positions_from_the_learned_potential_A": [[-2.16, 1.25, 7.48], [-6.49, 3.75, 9.22], [-4.33, 2.5, 11.33], [-2.17, 1.25, 12.97], [-6.5, 3.75, 14.62], [-4.33, 2.5, 16.71], [-2.17, 1.25, 18.45], [-2.17, 3.75, 21.58], [-4.33, 2.5, 23.32], [-2.17, 1.25, 25.41], [-4.33, -0.0, 27.06], [-4.36, 2.53, 28.7], [-2.17, 1.24, 30.8], [-4.29, 0.03, 32.55], [-4.33, 5.0, 7.48], [-2.16, 3.75, 9.22], [-6.5, -1.25, 11.33], [-4.33, 5.0, 12.97], [-2.17, 3.75, 14.62], [-6.5, -1.25, 16.71], [-4.33, 5.0, 18.45], [-4.33, -0.0, 21.58], [-6.5, -1.25, 23.32], [-4.33, 5.0, 25.41], [0.0, 0.0, 27.06], [-6.48, -1.24, 28.69], [-4.33, -2.49, 30.8], [-0.05, 0.0, 32.51], [-6.5, 1.25, 7.48], [-4.33, 0.0, 9.22], [-2.16, -1.25, 11.33], [-6.5, 1.25, 12.97], [-4.33, -0.0, 14.62], [-2.17, 6.25, 16.71], [-6.5, 1.25, 18.45], [-0.0, 7.5, 21.58], [-2.17, 6.25, 23.32], [-6.5, 1.25, 25.41], [-2.17, 3.75, 27.06], [-2.17, 6.23, 28.71], [-0.01, 4.99, 30.81], [-2.16, 3.73, 32.53], [-1.21, 3.66, 53.0], [-5.54, -0.09, 52.19], [-0.13, 5.54, 51.37], [-5.54, -0.09, 49.81], [-0.13, 5.54, 48.98], [-1.21, 3.67, 48.18], [-0.13, 5.54, 46.6], [-1.21, 3.67, 45.79], [-5.54, -0.09, 44.97], [-1.21, 3.67, 43.38], [-5.54, -0.09, 42.57], [-0.13, 5.54, 41.76], [-5.54, -0.09, 40.18], [-0.13, 5.55, 39.37], [-1.2, 3.67, 38.55], [-0.13, 5.55, 36.98], [-1.21, 3.67, 36.17], [-5.58, -0.09, 35.38], [-1.21, -0.09, 53.0], [-5.54, 3.66, 52.19], [-0.13, 1.79, 51.37], [-5.54, 3.66, 49.81], [-0.13, 1.79, 48.98], [-1.21, -0.09, 48.18], [-0.13, 1.79, 46.6], [-1.21, -0.09, 45.79], [-5.54, 3.67, 44.97], [-1.21, -0.09, 43.38], [-5.54, 3.67, 42.57], [-0.13, 1.79, 41.76], [-5.54, 3.67, 40.18], [-0.13, 1.79, 39.37], [-1.22, -0.09, 38.55], [-0.14, 1.78, 36.99], [-1.22, -0.08, 36.16], [-5.5, 3.67, 35.39], [-4.46, 1.79, 53.0], [-2.29, 1.79, 52.19], [-3.37, 3.66, 51.37], [-2.29, 1.79, 49.81], [-3.38, 3.66, 48.98], [-4.46, 1.79, 48.18], [-3.38, 3.67, 46.6], [-4.46, 1.79, 45.79], [-2.29, 1.79, 44.97], [-4.46, 1.79, 43.38], [-2.29, 1.79, 42.57], [-3.38, 3.67, 41.76], [-2.29, 1.79, 40.18], [-3.38, 3.67, 39.37], [-4.47, 1.79, 38.55], [-3.36, 3.66, 37.0], [-4.46, 1.79, 36.17], [-2.3, 1.77, 35.37], [-4.46, -1.97, 53.0], [-2.29, 5.54, 52.19], [-3.37, -0.09, 51.37], [-2.29, 5.54, 49.81], [-3.38, -0.09, 48.98], [-4.46, -1.96, 48.18], [-3.38, -0.09, 46.6], [-4.46, -1.96, 45.79], [-2.29, 5.54, 44.97], [-4.46, -1.96, 43.38], [-2.29, 5.54, 42.57], [-3.38, -0.09, 41.76], [-2.29, 5.54, 40.18], [-3.38, -0.08, 39.37], [-4.46, -1.97, 38.55], [-3.39, -0.08, 37.0], [-4.46, -1.96, 36.18], [-2.31, 5.57, 35.37]], "relaxed_positions_A": [[-2.16, 1.25, 7.48], [-6.49, 3.75, 9.22], [-4.33, 2.5, 11.33], [-2.17, 1.25, 12.97], [-6.5, 3.75, 14.62], [-4.33, 2.5, 16.71], [-2.17, 1.25, 18.45], [-2.17, 3.75, 21.58], [-4.33, 2.5, 23.32], [-2.17, 1.25, 25.41], [-4.33, 0.0, 27.06], [-4.35, 2.52, 28.69], [-2.17, 1.25, 30.78], [-4.29, 0.03, 32.53], [-4.33, 5.0, 7.48], [-2.16, 3.75, 9.22], [-6.5, -1.25, 11.33], [-4.33, 5.0, 12.97], [-2.17, 3.75, 14.62], [-6.5, -1.25, 16.71], [-4.33, 5.0, 18.45], [-4.33, 0.0, 21.58], [-6.5, -1.25, 23.32], [-4.33, 5.0, 25.41], [0.0, 0.0, 27.06], [-6.48, -1.24, 28.7], [-4.33, -2.49, 30.79], [-0.06, 0.01, 32.51], [-6.5, 1.25, 7.48], [-4.33, 0.0, 9.22], [-2.16, -1.25, 11.33], [-6.5, 1.25, 12.97], [-4.33, 0.0, 14.62], [-2.17, 6.25, 16.71], [-6.5, 1.25, 18.45], [0.0, 7.5, 21.58], [-2.17, 6.25, 23.32], [-6.5, 1.25, 25.41], [-2.17, 3.75, 27.06], [-2.17, 6.24, 28.71], [-0.01, 5.0, 30.8], [-2.16, 3.72, 32.53], [-1.21, 3.66, 53.03], [-5.54, -0.09, 52.22], [-0.12, 5.54, 51.4], [-5.54, -0.09, 49.84], [-0.13, 5.54, 49.01], [-1.21, 3.66, 48.2], [-0.13, 5.54, 46.63], [-1.21, 3.66, 45.81], [-5.54, -0.09, 45.0], [-1.21, 3.66, 43.41], [-5.54, -0.09, 42.6], [-0.13, 5.54, 41.79], [-5.54, -0.09, 40.2], [-0.13, 5.54, 39.38], [-1.2, 3.66, 38.57], [-0.13, 5.55, 37.01], [-1.21, 3.66, 36.19], [-5.58, -0.1, 35.4], [-1.21, -0.09, 53.03], [-5.54, 3.66, 52.22], [-0.12, 1.79, 51.4], [-5.54, 3.66, 49.84], [-0.13, 1.79, 49.01], [-1.21, -0.09, 48.2], [-0.13, 1.79, 46.63], [-1.21, -0.09, 45.81], [-5.54, 3.66, 45.0], [-1.21, -0.09, 43.41], [-5.54, 3.66, 42.6], [-0.13, 1.79, 41.79], [-5.54, 3.66, 40.2], [-0.13, 1.79, 39.38], [-1.22, -0.09, 38.56], [-0.13, 1.78, 37.01], [-1.22, -0.09, 36.19], [-5.49, 3.66, 35.41], [-4.46, 1.78, 53.03], [-2.29, 1.78, 52.22], [-3.37, 3.66, 51.4], [-2.29, 1.79, 49.84], [-3.38, 3.66, 49.01], [-4.46, 1.79, 48.2], [-3.38, 3.66, 46.63], [-4.46, 1.79, 45.81], [-2.29, 1.79, 45.0], [-4.46, 1.79, 43.41], [-2.29, 1.79, 42.6], [-3.38, 3.66, 41.79], [-2.29, 1.79, 40.2], [-3.37, 3.66, 39.39], [-4.46, 1.79, 38.56], [-3.36, 3.66, 37.02], [-4.46, 1.79, 36.21], [-2.3, 1.77, 35.39], [-4.46, -1.97, 53.03], [-2.29, 5.54, 52.22], [-3.37, -0.09, 51.4], [-2.29, 5.54, 49.84], [-3.38, -0.09, 49.01], [-4.46, -1.96, 48.2], [-3.38, -0.09, 46.63], [-4.46, -1.96, 45.81], [-2.29, 5.54, 45.0], [-4.46, -1.96, 43.41], [-2.29, 5.54, 42.6], [-3.38, -0.09, 41.79], [-2.29, 5.54, 40.2], [-3.38, -0.09, 39.39], [-4.46, -1.97, 38.56], [-3.39, -0.09, 37.01], [-4.46, -1.97, 36.21], [-2.3, 5.57, 35.39]], "largest_force_eV_per_A": 0.042}, "notes_on_the_results": {"warnings": ["Spin–orbit coupling may close or invert Bi₂GeTe₄'s gap, so its edges may be out by a few tenths of an eV.", "The comparison with measurements had no search of the whole zone, and took every spin–orbit shift from r²SCAN, so it doesn't test how the edges of Bi₂GeTe₄ are found here."]}, "run_times": ["structure search with the learned potential PET-MAD and D3 (114 atoms): 185 s on 16 vCPUs (Intel Xeon).", "r²SCAN+rVV10 potentials and edges of a bulk crystal in our DFT code (7 atoms): 7 s on 16 vCPUs (AMD EPYC).", "HSE06 band edges of a bulk crystal in our DFT code (7 atoms): 14 s on 16 vCPUs (AMD EPYC).", "r²SCAN+rVV10 potentials and edges of a bulk crystal in our DFT code (3 atoms): 14 s on 16 vCPUs (AMD EPYC).", "HSE06 band edges of a bulk crystal in our DFT code (3 atoms): 74 s on 16 vCPUs (AMD EPYC).", "r²SCAN+rVV10 relaxation of a slab in our DFT code, 2 runs (72 to 114 atoms): 1,590 to 13,252 s each on 16 vCPUs (Intel Xeon).", "r²SCAN+rVV10 single point of a slab in our DFT code, 2 runs (72 to 114 atoms): 371 to 6,599 s each on 16 vCPUs (Intel Xeon).", "r²SCAN+rVV10 relaxation of a slab in our DFT code (42 atoms): 27 s on 16 vCPUs (AMD EPYC).", "r²SCAN+rVV10 single point of a slab in our DFT code (42 atoms): 35 s on 16 vCPUs (AMD EPYC).", "HSE06 band edges of Bi₂GeTe₄, at listed points and over the zone, in our DFT code (7 atoms): 21 s on 16 vCPUs (Intel Xeon).", "HSE06 band edges of Bi₂GeTe₄ over the zone, without and with spin–orbit coupling, each started from r²SCAN, in our DFT code (7 atoms): 93 s on 16 vCPUs (Intel Xeon).", "HSE06 band edges of CeO₂, at listed points and over the zone, in our DFT code (3 atoms): 7 s on 16 vCPUs (AMD EPYC)."]}